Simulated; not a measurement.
{"property": "cleavage with guests", "host": "Co", "host_structure": "hcp", "plane": "(0 0 0 1)", "guest": "H between sites", "coverage": "4.78 per nm², which is 1 in 4 of the plane's own cells", "series": ["The cleavage of hcp Co on (0 0 0 1), with guests between sites, 1 in 4 cells", "The cleavage of hcp Co on (0 0 0 1), with H between sites"], "definition": "The guests lie in an ordered sheet at the cut. The work of separation is the energy to part the crystal at a cut, per unit area, and so is the sum of the two new faces' energies. The rigid one moves the two sides apart with no atom relaxed, and the traction is its slope with the opening. The relaxed work's change for each guest is the guest's energy on the new face less that in the crystal, which is the segregation energy in Rice and Wang's theory of embrittlement. A negative one weakens the crystal. The number of guests is fixed, as in a fast fracture, and every cell is neutral. The relaxed work takes them from their lowest form in the crystal to their lowest on a face, and the rigid one parts the crystal as it has relaxed around them. The rigid values are those of one cut. The cut one layer further along, or one that leaves the guests on the other half, can be weaker. Other defects of the same atoms in the crystal, such as a guest on a host atom's site, with that atom pushed out, weren't searched, and may be lower. The z axis is the plane's normal, so a slab's upper face is (0 0 0 1).", "method": "PBEsol in VASP 6.6.1 (a patched build), on 32 sites that are 15.9 Å thick, in a cell of 4.91 × 4.91 Å at 60°, with about 12.5 Å of vacuum once they're apart. The learned potential PET-OMat ranked the plane's cuts, of which PBEsol's lowest was taken, and searched the clean faces for a reconstruction in this cell. It then relaxed the guest from a grid over the faces and from just under them, and from the crystal's empty spheres near the cut, in 138 relaxations. PBEsol relaxed the lowest forms, and every value and structure here is DFT's. In the crystal the plane's lattice and the cell's lean were held, and its height relaxed on the coarser mesh, so the traction at no opening isn't quite zero. The guest was given no moment of its own in its relaxations. Proposed forms in which a layer peels off, or a whole dense plane of a clean face slides onto other sites, were left out, since in a metastable crystal they begin another phase. The slab's middle, with 8 of its atoms, was held as in the crystal. The rest was relaxed on 36 k-points, and the energy is on 81 k-points, with Methfessel–Paxton smearing of 0.16 eV and, where its faces differ, a dipole correction. A relaxation had that only if the slab has a gap and its two vacuum levels differ by over 1 eV. The closed cell has the same points in the plane, and its cut was opened by lengthening its third vector, with fewer points along that as it opens, which can move the curve's tail by up to 3% of the work. All values are from plane waves to 600 eV and the PAW datasets Co_sv_GW and H_GW. Stresses were corrected for the basis's Pulay stress. The runs had collinear spin, from a ferromagnetic start. r²SCAN, RPBE and r²SCAN+rVV10 repeated the key energies, and the traction at PBEsol's peak, as single points on its structures, strained to their own lattices, but for r²SCAN+rVV10, which is on r²SCAN's. The other functionals had the starting moments of PBEsol's magnetic states, and tried no others. Bader's charges are from critic2. Neighbours are listed out to 2.98 Å, or to 1.22 times the nearest one's distance if that is more, and gaps are those on the k-mesh. There is no spin–orbit coupling, zero-point motion or temperature.", "known_errors": "On the cases calculated so far, the main method passed its check against published measurements, most of them taken from abstracts or at second hand: against hydrogen's measured heats of adsorption on metals, less those of solution, the sign was right in 16 of 16. The size was off by 27% (0.19 eV) at the median of 16, and typically 1.3 times the measured one, and the order was right in 96% of the pairs whose measurements differ by over 30%. In a few tests, a finer k-mesh, a thicker slab or single points in a second code, our DFT code, moved a guest's change in the relaxed work by about 0.01 eV, or under 1% of its cell's work. A harder search of 9 random cases moved none by over 0.01 eV. Those forms are included, but a face, or a guest on a site, may have a lower one too. The changes in the rigid work and the traction depend far more on the guest's form, and on how it lies to the cut: with N in AlN, two equally low forms give the first as 0.0 and −1.0 eV. r²SCAN overstates ferromagnetic metals' moments, so PBEsol is the main method here.", "change_in_the_relaxed_work_eV_per_guest": {"PBEsol": -0.62, "r2SCAN": -0.68, "RPBE": -0.64, "r2SCAN+rVV10": -0.67}, "agreement_on_that_change": "The methods agree on the sign. They span 0.06 eV, or 9% of their mean size.", "change_in_the_relaxed_work_percent": {"PBEsol": -9.4, "r2SCAN": -11.8, "RPBE": -12.3, "r2SCAN+rVV10": -10.1}, "change_in_the_rigid_work_eV_per_guest": {"PBEsol": -0.61, "r2SCAN": -0.69, "RPBE": -0.62, "r2SCAN+rVV10": -0.68}, "change_in_the_peak_traction_percent": {"PBEsol": -4.5, "r2SCAN": -6.7, "RPBE": -5.4, "r2SCAN+rVV10": -6.3}, "agreement_on_the_traction's_change": "The methods agree on the sign. They span 2.2 percentage points, or 38% of their mean size.", "relaxed_work_of_separation_J_per_m2": {"with_guests": {"PBEsol": 4.59, "r2SCAN": 3.87, "RPBE": 3.33, "r2SCAN+rVV10": 4.56}, "clean": {"PBEsol": 5.07, "r2SCAN": 4.38, "RPBE": 3.8, "r2SCAN+rVV10": 5.07}}, "peak_traction_GPa": {"with_guests": {"PBEsol": 34.7, "r2SCAN": 32.4, "RPBE": 27.4, "r2SCAN+rVV10": 34.5}, "clean": {"PBEsol": 36.3, "r2SCAN": 34.7, "RPBE": 28.9, "r2SCAN+rVV10": 36.9}}, "cut": {"bonds_broken_in_the_cell": "12 Co–Co of 2.44 Å", "outermost_atoms": "4 Co on both faces", "gap_between_its_atomic_planes_ang": 1.98}, "perfect_crystal_PBEsol": {"space_group": "P6_3/mmc (194)", "conventional_cell_to_which_the_indices_refer": {"a_ang": 2.457, "c_ang": 3.969, "gamma": 120.0}, "atoms": [{"element": "Co", "neighbours_ang": "6 Co at 2.439, 6 Co at 2.457", "bader_charge_e": 0.0, "moment_muB": 1.64}]}, "guest_in_the_crystal_PBEsol": {"distance_from_the_cut's_middle_ang": 0.0, "neighbours_ang": "6 Co at 1.768", "bader_charge_e": -0.26, "moment_muB": -0.02, "expansion_along_the_normal_ang": 0.04, "starts_on_the_coarser_mesh": [{"start": "one of the search's", "ended": "as the one given"}, {"start": "one of the search's", "energy_eV": 0.47, "distance_from_the_cut's_middle_ang": 0.45, "neighbours_ang": "4 Co at 1.586, 1 Co at 2.545, 6 Co at 2.866, 3 Co at 2.888", "moment_muB": -0.02}, {"start": "a shake of the best", "energy_eV": 0.0}], "structure": {"cell_ang": [[4.915, 0.0, 0.0], [2.457, 4.256, 0.0], [0.0, 0.0, 15.915]], "atoms_ang": ["Co -1.238 -0.738 1.004", "Co -1.217 0.694 2.980", "Co -1.215 -0.725 4.967", "Co -1.215 0.693 6.950", "Co -1.215 -0.725 8.934", "Co -1.215 0.693 10.917", "Co -1.217 -0.726 12.904", "Co -1.238 0.706 14.880", "Co 0.013 1.429 1.004", "Co 0.013 2.821 2.979", "Co 0.013 1.402 4.967", "Co 0.013 2.821 6.949", "Co 0.013 1.402 8.934", "Co 0.013 2.821 10.922", "Co 0.013 1.405 12.904", "Co 0.013 2.821 14.893", "Co 1.264 -0.738 1.004", "Co 1.244 0.694 2.980", "Co 1.242 -0.725 4.967", "Co 1.242 0.693 6.950", "Co 1.242 -0.725 8.934", "Co 1.242 0.693 10.917", "Co 1.244 -0.726 12.904", "Co 1.264 0.706 14.880", "Co 2.471 1.403 0.991", "Co 2.471 2.820 2.980", "Co 2.471 1.403 4.962", "Co 2.471 2.822 6.950", "Co 2.471 1.403 8.934", "Co 2.471 2.822 10.917", "Co 2.471 1.403 12.905", "Co 2.471 2.796 14.880", "H 0.013 -0.016 -0.016"]}}, "guest_on_a_face_PBEsol": {"face": "upper", "height_over_the_host's_outermost_atom_ang": 0.96, "neighbours_ang": "3 Co at 1.721", "bader_charge_e": -0.28, "moment_muB": -0.02, "work_function_eV": {"upper_face": 5.08, "lower_face": 5.14}, "moment_muB_per_cell": 51.01, "starts_on_the_coarser_mesh": [{"start": "one of the search's", "ended": "as the one given"}, {"start": "one of the search's", "energy_eV": 0.03, "face": "upper", "height_over_the_host's_outermost_atom_ang": 0.96, "neighbours_ang": "3 Co at 1.725, 1 Co at 2.907", "moment_muB": -0.02}, {"start": "a shake of the best", "energy_eV": 0.0}], "structure": {"cell_ang": [[4.915, 0.0, 0.0], [2.457, 4.256, 0.0], [0.0, 0.0, 26.4]], "atoms_ang": ["Co -1.229 -0.710 6.294", "Co -1.229 0.709 8.223", "Co -1.229 -0.709 10.234", "Co -1.229 0.709 12.203", "Co -1.229 -0.710 14.188", "Co -1.229 0.709 16.153", "Co -1.229 -0.710 18.162", "Co -1.229 0.709 20.081", "Co 0.000 1.418 6.294", "Co 0.000 2.837 8.224", "Co 0.000 1.418 10.234", "Co 0.000 2.837 12.203", "Co 0.000 1.418 14.188", "Co -0.001 2.838 16.156", "Co 0.000 1.418 18.162", "Co -0.009 2.842 20.102", "Co 1.229 -0.710 6.296", "Co 1.229 0.709 8.224", "Co 1.229 -0.710 10.235", "Co 1.229 0.709 12.203", "Co 1.229 -0.710 14.188", "Co 1.229 0.708 16.156", "Co 1.229 -0.710 18.162", "Co 1.229 0.699 20.102", "Co 2.457 1.418 6.294", "Co 2.457 2.837 8.224", "Co 2.458 1.418 10.234", "Co 2.457 2.837 12.203", "Co 2.457 1.418 14.188", "Co 2.458 2.838 16.156", "Co 2.457 1.418 18.162", "Co 2.466 2.842 20.102", "H 1.229 2.128 21.061"]}}, "clean_slab_PBEsol": {"work_function_eV": 5.13, "moment_muB_per_cell": 51.3, "largest_move_from_the_crystal's_sites_ang": 0.04}, "rigid_opening_with_guests_PBEsol": {"columns": ["opening_ang", "energy_J_per_m2", "traction_GPa", "largest_moment_muB"], "rows": ["0 | 0.0 | -0.19 | 1.68", "0.25 | 0.407 | 27.7 | 1.74", "0.45 | 1.046 | 34.3 | 1.76", "0.52 | 1.288 | 34.7 | 1.77", "0.65 | 1.735 | 33.6 | 1.78", "0.9 | 2.521 | 28.4 | 1.79", "1.4 | 3.627 | 16.2 | 1.8", "2.2 | 4.403 | 4.86 | 1.8", "apart | 4.681 | – | 1.8"]}, "rigid_opening_clean_PBEsol": {"columns": ["opening_ang", "energy_J_per_m2", "traction_GPa", "largest_moment_muB"], "rows": ["0 | 0.0 | -0.28 | 1.64", "0.25 | 0.416 | 28.7 | 1.7", "0.45 | 1.076 | 35.7 | 1.74", "0.54 | 1.403 | 36.3 | 1.75", "0.65 | 1.801 | 35.6 | 1.76", "0.9 | 2.638 | 30.7 | 1.77", "1.4 | 3.866 | 18.5 | 1.77", "2.2 | 4.782 | 6.15 | 1.76", "apart | 5.146 | – | 1.75"]}, "run_times": ["PBEsol relaxation of the crystal, in VASP (2 atoms): 621 s on 16 vCPUs (AMD EPYC).", "a search of cuts and their faces on the learned potential PET-OMat (8 atoms): 59 s on 16 vCPUs (Intel Xeon).", "PBEsol relaxation of a slab, in VASP (8 atoms): 302 s on 16 vCPUs (AMD EPYC).", "PBEsol relaxation of a slab, from a shake, in VASP (8 atoms): 1,439 s on 16 vCPUs (AMD EPYC).", "a search of faces in a wider cell on the learned potential PET-OMat (32 atoms): 174 s on 16 vCPUs (AMD EPYC).", "PBEsol relaxation of a slab, in VASP, 3 runs (32 to 33 atoms): 1,550 to 3,765 s each on 32 vCPUs (AMD EPYC).", "PBEsol relaxation of a slab, from a shake, in VASP, 2 runs (32 to 33 atoms): 7,834 to 11,668 s each on 32 vCPUs (AMD EPYC).", "a search of a guest's sites on the learned potential PET-OMat (32 atoms): 33 s on 16 vCPUs (Intel Xeon).", "PBEsol single point of the closed cell, in VASP, 3 runs (32 to 33 atoms): 987 to 1,312 s each on 32 vCPUs (AMD EPYC, Intel Xeon).", "PBEsol single point of a slab, in VASP, 4 runs (32 to 33 atoms): 1,635 to 4,022 s each on 32 vCPUs (AMD EPYC, Intel Xeon).", "PBEsol single point of a partly opened cut, in VASP, 14 runs (32 to 33 atoms): 1,065 to 2,270 s each on 32 vCPUs (AMD EPYC, Intel Xeon).", "r²SCAN relaxation of the crystal, in VASP (2 atoms): 538 s on 16 vCPUs (AMD EPYC).", "r²SCAN single point of the closed cell, in VASP, 2 runs (32 to 33 atoms): 1,432 to 2,491 s each on 32 vCPUs (AMD EPYC, Intel Xeon).", "r²SCAN single point of a slab, in VASP, 4 runs (32 to 33 atoms): 1,884 to 3,793 s each on 32 vCPUs (AMD EPYC, Intel Xeon).", "r²SCAN single point of a partly opened cut, in VASP, 2 runs (32 to 33 atoms): 2,935 to 3,547 s each on 32 vCPUs (AMD EPYC).", "RPBE relaxation of the crystal, in VASP (2 atoms): 219 s on 16 vCPUs (AMD EPYC).", "RPBE single point of the closed cell, in VASP, 2 runs (32 to 33 atoms): 1,320 to 1,727 s each on 32 vCPUs (AMD EPYC).", "RPBE single point of a slab, in VASP, 4 runs (32 to 33 atoms): 1,266 to 2,849 s each on 32 vCPUs (AMD EPYC, Intel Xeon).", "RPBE single point of a partly opened cut, in VASP, 2 runs (32 to 33 atoms): 1,412 to 1,680 s each on 32 vCPUs (Intel Xeon).", "r²SCAN+rVV10 single point of the closed cell, in VASP, 2 runs (32 to 33 atoms): 2,152 to 3,635 s each on 32 vCPUs (AMD EPYC, Intel Xeon).", "r²SCAN+rVV10 single point of a slab, in VASP, 4 runs (32 to 33 atoms): 2,270 to 4,325 s each on 32 vCPUs (AMD EPYC, Intel Xeon).", "r²SCAN+rVV10 single point of a partly opened cut, in VASP, 2 runs (32 to 33 atoms): 2,259 to 3,358 s each on 32 vCPUs (AMD EPYC, Intel Xeon).", "a search of a guest's sites under the faces on the learned potential PET-OMat (32 atoms): 22 s on 16 vCPUs (Intel Xeon).", "a search of a guest's sites in the crystal on the learned potential PET-OMat (32 atoms): 44 s on 16 vCPUs (Intel Xeon).", "PBEsol relaxation of the crystal with its guest, in VASP, 2 runs (33 atoms): 2,538 to 3,191 s each on 32 vCPUs (AMD EPYC).", "PBEsol relaxation of the crystal with its guest, from a shake, in VASP (33 atoms): 15,887 s on 32 vCPUs (AMD EPYC)."]}